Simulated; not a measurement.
{"series": "added HX (1.0 per nm², or 1/12 for each (1×1) cell of the unreconstructed face), on AlN(0001), with NH₂ on three in four of the top Al atoms and NH₃ on the rest", "what_changes": "the halogen X", "about": "These values are gathered from the members' own records, and the series may have further members that aren't given here. A pair of members is compared in the methods that have both. The methods disagree on it if two put it in opposite orders, each by more than any stated margin, and it's otherwise too close to tell if one is within that margin. Signs are counted likewise. A percentage is null where the mean size is within the margin. Agreement between methods doesn't show that they're right.", "quantities": [{"quantity": "the mean energy of HX(g) → HX(surface, split or whole), in eV", "methods_and_checks": ["r²SCAN+rVV10, on the lowest structures that a search on learned potentials and DFT's relaxations found. A mean or a change counts from the starting surface. RPBE, rev-vdW-DF2 and HSE06 are single points on the r²SCAN+rVV10 structures and lattice, and of those only rev-vdW-DF2 has dispersion. The cell keeps the untreated lattice, so a modified layer can be strained. Energies have no zero-point, thermal or spin–orbit terms, and none is a barrier. These values haven't been checked against measurements."], "members": [{"member": "F", "note": "The added atoms lie on the surface, and break none of its back bonds. Still whole: 0 of the 1 HF. Formed, and still on the surface: 1 NH₃.", "r²SCAN+rVV10": -2.03, "RPBE": -1.92, "rev-vdW-DF2": -1.93, "HSE06": -1.88}, {"member": "Cl", "note": "Back bonds broken in the cell: 3. Added atoms that lie beneath a neighbour, other than H on N, O or a halogen: 0. Atoms other than H, N, O, S and halogens that lie over 1.2 Å from the starting places that they best match: 1 Al (up to 4.5 Å; 1 lifted by over 1.5 Å, and at most 2.6). Still whole: 0 of the 1 HCl. New bonds to the starting surface's terminal groups aren't counted, though those can take part. The starting surface had 1 NH₃ more.", "r²SCAN+rVV10": -1.46, "RPBE": -1.26, "rev-vdW-DF2": -1.36, "HSE06": -1.36}], "agreement": {"margin": 0.03, "all methods": {"on_each_member's_sign": {"agree": 2, "disagree": 0}, "on_each_pair's_order": {"agree": 1, "disagree": 0}}, "RPBE against r²SCAN+rVV10": {"on_each_member's_sign": {"agree": 2, "disagree": 0}, "on_each_pair's_order": {"agree": 1, "disagree": 0}, "mean_difference": 0.155, "mean_absolute_difference_as_percent_of_the_mean_size": 8.9, "mean_absolute_difference_in_changes_between_members_as_percent_of_their_mean_size": 15.8}, "rev-vdW-DF2 against r²SCAN+rVV10": {"on_each_member's_sign": {"agree": 2, "disagree": 0}, "on_each_pair's_order": {"agree": 1, "disagree": 0}, "mean_difference": 0.1, "mean_absolute_difference_as_percent_of_the_mean_size": 5.7, "mean_absolute_difference_in_changes_between_members_as_percent_of_their_mean_size": 0.0}, "HSE06 against r²SCAN+rVV10": {"on_each_member's_sign": {"agree": 2, "disagree": 0}, "on_each_pair's_order": {"agree": 1, "disagree": 0}, "mean_difference": 0.125, "mean_absolute_difference_as_percent_of_the_mean_size": 7.2, "mean_absolute_difference_in_changes_between_members_as_percent_of_their_mean_size": 8.8}}}, {"quantity": "the rise of the vacuum level over the slab's inside, in eV", "methods_and_checks": [{"for": ["F"], "about": "r²SCAN+rVV10, on the lowest structures that a search on learned potentials and DFT's relaxations found. A mean or a change counts from the starting surface. RPBE, rev-vdW-DF2 and HSE06 are single points on the r²SCAN+rVV10 structures and lattice, and of those only rev-vdW-DF2 has dispersion. The cell keeps the untreated lattice, so a modified layer can be strained. Energies have no zero-point, thermal or spin–orbit terms, and none is a barrier. These values haven't been checked against measurements."}, {"for": ["Cl"], "about": "r²SCAN+rVV10, on the lowest structures that a search on learned potentials and DFT's relaxations found. A mean or a change counts from the starting surface. RPBE, rev-vdW-DF2 and HSE06 are single points on the r²SCAN+rVV10 structures and lattice, and of those only rev-vdW-DF2 has dispersion. The cell keeps the untreated lattice, so a modified layer can be strained. Energies have no zero-point, thermal or spin–orbit terms, and none is a barrier. These values haven't been checked against measurements. A rebuilt layer's shift of levels depends on the structure that its search ended in, which all the methods share. In 76 such layers a second search moved it by a mean 22% (0.24 eV) in r²SCAN+rVV10, and by up to 2 eV, with a change of sign. It moved 78 plain overlayers' shifts by a mean 4%, and seven of those by 0.05 to 0.5 eV."}], "members": [{"member": "F", "r²SCAN+rVV10": 0.05, "RPBE": 0.05, "rev-vdW-DF2": 0.04, "HSE06": 0.07}, {"member": "Cl", "r²SCAN+rVV10": 0.72, "RPBE": 0.73, "rev-vdW-DF2": 0.69, "HSE06": 0.75}], "agreement": {"margin": 0.03, "all methods": {"on_each_member's_sign": {"agree": 2, "disagree": 0}, "on_each_pair's_order": {"agree": 1, "disagree": 0}}, "RPBE against r²SCAN+rVV10": {"on_each_member's_sign": {"agree": 2, "disagree": 0}, "on_each_pair's_order": {"agree": 1, "disagree": 0}, "mean_difference": 0.005, "mean_absolute_difference_as_percent_of_the_mean_size": 1.3, "mean_absolute_difference_in_changes_between_members_as_percent_of_their_mean_size": 1.5}, "rev-vdW-DF2 against r²SCAN+rVV10": {"on_each_member's_sign": {"agree": 2, "disagree": 0}, "on_each_pair's_order": {"agree": 1, "disagree": 0}, "mean_difference": -0.02, "mean_absolute_difference_as_percent_of_the_mean_size": 5.2, "mean_absolute_difference_in_changes_between_members_as_percent_of_their_mean_size": 3.0}, "HSE06 against r²SCAN+rVV10": {"on_each_member's_sign": {"agree": 2, "disagree": 0}, "on_each_pair's_order": {"agree": 1, "disagree": 0}, "mean_difference": 0.025, "mean_absolute_difference_as_percent_of_the_mean_size": 6.5, "mean_absolute_difference_in_changes_between_members_as_percent_of_their_mean_size": 1.5}}}, {"quantity": "the energy to take off NH₃(g), in eV", "methods_and_checks": ["r²SCAN+rVV10. Each value is one local removal from the lowest structure that a search found, with ligands from within 5 Å. What stays behind was only relaxed, so a value is an upper bound, and can jump by several eV between members with the atom that was within reach and how well its hole heals. All the methods share those structures, so their agreement doesn't make such a jump a trend in etching. None has been checked against a measurement. RPBE, rev-vdW-DF2 and HSE06 are single points on the r²SCAN+rVV10 structures and lattice, and of those only rev-vdW-DF2 has dispersion. The cell keeps the untreated lattice, so a modified layer can be strained. Energies have no zero-point, thermal or spin–orbit terms, and none is a barrier."], "members": [{"member": "F", "note": "Bonds cut: none. It had 3 of its 3 ligands already.", "r²SCAN+rVV10": 0.3, "RPBE": -0.01, "rev-vdW-DF2": 0.27, "HSE06": 0.12}, {"member": "Cl", "note": "Bonds cut: 1 Al–N and 1 N–H. It had 2 of its 3 ligands, and took 1 from other atoms. With the rest in its lowest known form it would be 0.32 eV in r²SCAN+rVV10.", "r²SCAN+rVV10": 2.02, "RPBE": 1.0, "rev-vdW-DF2": 1.79, "HSE06": 1.59}], "agreement": {"margin": 0.03, "all methods": {"on_each_member's_sign": {"agree": 1, "disagree": 0, "too_close_to_tell": 1}, "on_each_pair's_order": {"agree": 1, "disagree": 0}}, "RPBE against r²SCAN+rVV10": {"on_each_member's_sign": {"agree": 1, "disagree": 0, "too_close_to_tell": 1}, "on_each_pair's_order": {"agree": 1, "disagree": 0}, "mean_difference": -0.665, "mean_absolute_difference_as_percent_of_the_mean_size": 57.3, "mean_absolute_difference_in_changes_between_members_as_percent_of_their_mean_size": 41.3}, "rev-vdW-DF2 against r²SCAN+rVV10": {"on_each_member's_sign": {"agree": 2, "disagree": 0}, "on_each_pair's_order": {"agree": 1, "disagree": 0}, "mean_difference": -0.13, "mean_absolute_difference_as_percent_of_the_mean_size": 11.2, "mean_absolute_difference_in_changes_between_members_as_percent_of_their_mean_size": 11.6}, "HSE06 against r²SCAN+rVV10": {"on_each_member's_sign": {"agree": 2, "disagree": 0}, "on_each_pair's_order": {"agree": 1, "disagree": 0}, "mean_difference": -0.305, "mean_absolute_difference_as_percent_of_the_mean_size": 26.3, "mean_absolute_difference_in_changes_between_members_as_percent_of_their_mean_size": 14.5}}}]}